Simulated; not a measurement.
{"formula": "Li3YBr6", "space_group": "C2", "property": "effective masses", "method": {"name": "r²SCAN+rVV10 without spin–orbit coupling or phonons, as the bare bands' conductivity masses, averaged over each edge's carriers at 300 K", "program": "The DFT code and BoltzTraP2 26.3.1", "known_error": "In our tests against HSE06 with spin–orbit coupling, r²SCAN's mean masses were 8% off for the electrons of 12 semiconductors and 13% off for the holes of nine, which were mostly too light."}, "notes": ["A carrier's mass is the harmonic mean over directions.", "The distance to the next band is the least at one k-point, among the states within 0.1 eV of the edge.", "Coordinates of k are in the reciprocal axes of the conventional cell.", "The remaining notes are on the crystal's structure and ground state.", "The gap of a halide in r²SCAN+rVV10 is typically 25 to 35% too narrow, by our tests."], "structure": {"cell": {"a": 6.816, "b": 11.812, "c": 6.762, "beta": 109.89}, "sites": [["Li", "2a", 0, 0, 0], ["Li", "2a", 0, 0.3388, 0], ["Li", "2b", 0, 0.5043, 0.5], ["Y", "2a", 0, 0.6692, 0], ["Br", "4c", 0.2425, 0.4991, 0.2527], ["Br", "4c", 0.2447, 0.1624, 0.2453], ["Br", "4c", 0.2462, 0.3394, 0.7599]], "relaxed_in": "r²SCAN+rVV10", "starting_structure": "a guess, made by putting other elements into another crystal's structure, and relaxing or resizing it with learned potentials"}, "values": {"electron_mass_mₑ": 1.5, "electron_masses_by_direction_mₑ": {"at 4° from the normal to the bc plane": 1.4, "along b": 1.5, "at 4° from c": 1.6}, "electron_density_of_states_mass_mₑ": 3.2, "effective_density_of_conduction_states_at_300_K_per_cm3": 1.5e+20, "conduction_bottom_at": "zone-boundary point k = (0.5, 0.5, −0.5)", "distance_to_the_next_conduction_band_eV": 0.06, "hole_mass_mₑ": 1.9, "hole_masses_by_direction_mₑ": {"at 11° from the normal to the ab plane": 0.97, "at 11° from a": 2.8, "along b": 5.3}, "hole_density_of_states_mass_mₑ": 3.0, "effective_density_of_valence_states_at_300_K_per_cm3": 1.3e+20, "valence_top_at": "Γ", "distance_to_the_next_valence_band_eV": 0.0}, "ground_state": {"method": "r²SCAN+rVV10", "program": "dft", "energy_above_hull_meV_per_atom": 3, "magnetic_order": "none"}, "run_times": {"this_property": ["r²SCAN+rVV10 single point with band energies, 5 runs (10 atoms, 36 k-points): from 5 s (bands at 68 k-points) to 31 s (bands at 320 k-points) on 16 vCPUs, summing to 91 s.", "BoltzTraP2, band interpolation and Boltzmann transport (10 atoms, 8 bands, 588 irreducible k-points): 9 s on 4 vCPUs (AMD EPYC).", "Together these used 25 vCPU-minutes."]}}